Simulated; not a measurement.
{"material": "Pnma MoO₃(100) on F-43m CdS(100)", "family": "junctions of semiconductors and insulators", "design": {"substrate": "CdS F-43m", "film": "MoO3", "fit": 1}, "method": "One abrupt interface between two stoichiometric slabs in vacuum, at 0 K, with the film strained to the substrate. Each crystal was relaxed beforehand in r²SCAN+rVV10 in VASP. The learned potential PET-MAD ranked its faces and endings, and with D3 chose the arrangement, and but for a ferromagnet set the film's thinning and inner displacements and each slab's far face, which DFT holds as they are. r²SCAN+rVV10 in our DFT code (PAW, 480 eV, dipole correction) relaxed up to 6 Å on each side of the interface, and the same atoms of each slab alone, for up to three pairs of endings. The values are those of the pair with the highest work of separation less what its two cuts cost in the potential. Band edges are those of the unstrained bulk crystals in HSE06, plus any spin–orbit shift from r²SCAN in VASP, lined up by the atoms' potentials in each slab's middle, and followed to the interface along any field there.", "check_against_measurements": {"summary": "The valence offsets were compared with published measurements on 103 pairs, whatever face was measured, and the conduction offsets on 40, many of them derived from measured gaps. They were 0.91 and 0.93 eV off (root mean square). Half of the valence offsets were within 0.38 eV, but 19 missed by over 1 eV, and the worst by 3.9 eV. Sorted afterwards, those with a face that is said to be made neutral by a partly filled plane, or with a warning of a field, did no better than predicting no change, and those with a gap of over 6 eV were about 1.2 eV off. The work and the dipole are unchecked. About a fifth of the library was added after this comparison: most of its magnets, ordered alloys and semimetals, every crystal of over 24 atoms, and those with Pr, Nd or a noble gas.", "properties": {"valence offset": {"bar": "missed, with a mean error in a change of 0.92 eV, against a bar of 0.35 and 1.76 for predicting no change", "least_change_taken_as_resolved": "0.95 eV"}, "conduction offset": {"bar": "missed, with a mean error in a change of 0.70 eV, against a bar of 0.35 and 1.42 for predicting no change", "least_change_taken_as_resolved": "0.95 eV"}}}, "known_limit": "Where a line on other endings gives only their values, their warnings weren't printed. Such an ending may have a field, charge in its bands, next to no gap or rearranged atoms, as about half of those in a test of junctions did. Our DFT code often warns that a k-mesh, which is shifted off Γ, lacks the crystal's symmetry. For 107 bulk crystals with that warning, the HSE06 gaps were within 0.1 eV of VASP's. Its effect on the slabs is untested.", "warnings": ["CdS's bare levels, and so the dipole, are those of its partly filled plane, and may be far from a real surface's.", "Nothing tests whether the two crystals would react, or whether this interface could be grown. Other faces, endings or oxygen contents can give very different values."], "caution": "Some of these results are doubtful; see the notes after them.", "substrate": {"formula": "CdS", "space_group": "F-43m", "lattice_lengths_A": [5.862, 5.862, 5.862], "face": "(100)", "cells_in_the_ending": 2, "outer_planes_before_relaxing": "Cd, S₂ at 1.5 Å, Cd₂ at 2.9 Å", "hse06_gap_eV": 2.11, "spin_orbit_coupling_included": true, "bare_ionisation_energy_eV": 6.21, "bare_electron_affinity_eV": 4.1}, "film": {"formula": "MoO3", "space_group": "Pnma", "lattice_lengths_A": [13.616, 3.687, 3.901], "face": "(100)", "cells_in_the_ending": 1, "outer_planes_before_relaxing": "O, MoO at 1.8 Å, O at 2.2 Å", "hse06_gap_eV": 3.2, "spin_orbit_coupling_included": true, "bare_ionisation_energy_eV": 9.45, "bare_electron_affinity_eV": 6.25}, "fit": "5 cells of MoO₃(100) on 4 of CdS(100), with [012] along [01-1], in 68.7 Å² and 184 atoms; the film is strained by +0.6% and −5.0% in the plane and +2.1% along its normal", "values": {"valence_offset_eV": -1.89, "conduction_offset_eV": -0.8, "work_of_separation_J_per_m2": 0.29, "shortest_distance_across_A": 2.49, "interface_dipole_eV": 1.36, "alignment": "staggered (type II), with the lower conduction edge in MoO₃ and the higher valence edge in CdS"}, "standard_errors": {}, "definitions": {"valence_offset_eV": "The film's valence edge less the substrate's.", "conduction_offset_eV": "The film's conduction edge less the substrate's.", "work_of_separation_J_per_m2": "The energy to part the interface into two relaxed slabs, with the film still strained.", "shortest_distance_across_A": "The shortest distance between an atom of the substrate and one of the film.", "interface_dipole_eV": "How far joining raises the film's levels against the substrate's, from where a common vacuum level puts them."}, "search": ["the learned potential PET-MAD, with D3's dispersion, relaxed 32 placings of 2 pairs of endings, and has a work of separation of 0.40 J/m² for this one", "CdS(100) is made neutral by a partly filled outer plane, and ends, before relaxing and in 2 cells of its face, in Cd, S₂ at 1.5 Å, Cd₂ at 2.9 Å", "MoO₃ ends, before relaxing and in one cell of its face, in O, MoO at 1.8 Å, O at 2.2 Å"], "other_endings": ["in the same DFT with CdS ending in S, Cd₂ at 1.5 Å, S₂ at 2.9 Å, which ranks 0.08 J/m² behind: valence offset −0.28 eV, conduction offset +0.82 eV, dipole +2.11 eV and work of separation 0.51 J/m²"], "bonding": "shortest distance across 2.49 Å (O–Cd, the film's atom first); contacts within 1.17 times their covalent radii and 0.7 Å of both atoms' shortest: none", "structure": {"cell_A": [[0.0, 8.29, 0.0], [-8.29, 0.0, 0.0], [0.0, 0.0, 57.6]], "symbols": "Cd S S Cd Cd S S Cd Cd S S Cd Cd S S Cd Cd S S Cd Cd S S Cd Cd S S Cd Cd S S Cd Cd S S Cd Cd S S Cd Cd S S Cd Cd S S Cd Cd S S Cd Cd S S Cd Cd S S Cd Cd S S Cd O Mo O O O O Mo O O Mo O O O O Mo O O Mo O O O O Mo O O Mo O O O O Mo O O Mo O O O O Mo O O Mo O O O O Mo O O Mo O O O O Mo O O Mo O O O O Mo O O Mo O O O O Mo O O Mo O O O O Mo O O Mo O O O O Mo O O Mo O O O O Mo O O Mo O O O O Mo O O Mo O O O O Mo O O Mo O O O O Mo O", "substrate_atoms": 64, "positions_from_the_learned_potential_A": [[-4.14, 4.14, 6.87], [-6.47, 4.14, 7.07], [-1.82, 4.14, 7.07], [-6.22, 2.07, 8.56], [-2.07, 2.07, 8.56], [-8.29, 2.06, 10.04], [-0.0, 6.23, 10.04], [-0.0, 0.0, 11.49], [-0.0, 4.15, 11.49], [-6.22, 4.15, 12.96], [-2.07, 4.15, 12.96], [-2.07, 6.22, 14.42], [-2.07, 2.07, 14.42], [-0.0, 2.07, 15.89], [-0.0, 6.22, 15.89], [-4.15, 4.15, 17.36], [0.0, 4.15, 17.36], [-6.22, 4.15, 18.82], [-2.07, 4.15, 18.82], [-6.22, 2.07, 20.29], [-2.07, 2.07, 20.29], [-0.0, 2.07, 21.75], [-0.0, 6.22, 21.75], [-4.15, 4.15, 23.22], [0.0, 4.15, 23.22], [-6.23, 4.18, 24.63], [-2.06, 4.08, 24.62], [-2.14, 6.15, 26.11], [-1.93, 2.04, 26.18], [-8.18, 1.99, 27.65], [-0.13, 6.53, 27.57], [-0.05, 4.27, 28.33], [-8.29, 8.28, 6.87], [-2.32, 8.29, 7.07], [-5.96, 8.29, 7.07], [-2.07, 6.21, 8.56], [-6.22, 6.22, 8.56], [-4.14, 6.21, 10.04], [-4.15, 2.08, 10.04], [-4.15, 4.15, 11.49], [-4.15, 0.0, 11.49], [-2.07, 0.0, 12.96], [-6.22, 0.0, 12.96], [-6.22, 2.07, 14.42], [-6.22, 6.22, 14.42], [-4.15, 6.22, 15.89], [-4.15, 2.07, 15.89], [0.0, 0.0, 17.36], [-4.15, 0.0, 17.36], [-2.07, 0.0, 18.82], [-6.22, 0.0, 18.82], [-2.07, 6.22, 20.29], [-6.22, 6.22, 20.29], [-4.15, 6.22, 21.75], [-4.15, 2.07, 21.75], [0.0, 0.0, 23.22], [-4.15, 0.0, 23.22], [-2.08, 8.27, 24.64], [-6.21, 0.07, 24.65], [-6.13, 2.15, 26.2], [-6.34, 6.26, 26.14], [-4.25, 5.88, 27.5], [-4.02, 2.21, 27.6], [-4.07, 8.18, 28.06], [-5.27, 6.3, 50.73], [-5.25, 6.26, 49.07], [-4.41, 4.71, 48.73], [-6.94, 5.58, 48.54], [-3.62, 3.06, 46.57], [-6.14, 3.94, 46.4], [-5.33, 2.38, 46.06], [-5.3, 2.34, 44.39], [-4.47, 4.82, 43.75], [-4.49, 4.86, 42.08], [-3.65, 3.08, 41.75], [-6.09, 3.86, 41.56], [-4.42, 4.7, 39.62], [-6.85, 5.49, 39.43], [-6.03, 3.7, 39.1], [-6.05, 3.73, 37.43], [-5.23, 6.22, 36.81], [-5.22, 6.19, 35.14], [-4.43, 4.6, 34.76], [-6.93, 5.48, 34.6], [-3.59, 2.99, 32.46], [-6.09, 3.83, 32.44], [-5.35, 2.24, 32.05], [-5.41, 2.18, 30.38], [-3.62, 2.98, 50.73], [-3.59, 2.95, 49.07], [-2.75, 1.39, 48.73], [-5.28, 2.26, 48.54], [-1.96, 8.04, 46.57], [-4.48, 0.62, 46.4], [-3.67, 7.36, 46.06], [-3.64, 7.32, 44.39], [-2.81, 1.5, 43.75], [-2.83, 1.54, 42.08], [-2.0, 8.05, 41.75], [-4.43, 0.54, 41.56], [-2.76, 1.39, 39.62], [-5.2, 2.17, 39.43], [-4.37, 0.39, 39.1], [-4.39, 0.42, 37.43], [-3.57, 2.91, 36.81], [-3.55, 2.88, 35.14], [-2.76, 1.3, 34.77], [-5.27, 2.16, 34.62], [-1.95, 7.94, 32.55], [-4.45, 0.54, 32.44], [-3.67, 7.25, 32.04], [-3.64, 7.36, 30.35], [-1.96, 7.96, 50.73], [-1.93, 7.92, 49.07], [-1.1, 6.37, 48.73], [-3.63, 7.24, 48.54], [-0.3, 4.72, 46.57], [-2.82, 5.59, 46.4], [-2.01, 4.04, 46.06], [-1.98, 4.0, 44.39], [-1.15, 6.48, 43.75], [-1.17, 6.52, 42.08], [-0.34, 4.74, 41.75], [-2.78, 5.52, 41.56], [-1.1, 6.36, 39.62], [-3.54, 7.15, 39.43], [-2.72, 5.36, 39.1], [-2.73, 5.39, 37.43], [-1.91, 7.88, 36.81], [-1.9, 7.85, 35.15], [-1.11, 6.27, 34.78], [-3.62, 7.12, 34.61], [-0.28, 4.63, 32.56], [-2.78, 5.51, 32.25], [-2.0, 3.89, 32.01], [-1.81, 3.85, 30.33], [-0.3, 4.64, 50.73], [-0.27, 4.61, 49.07], [-7.73, 3.05, 48.73], [-1.97, 3.92, 48.54], [-6.93, 1.4, 46.57], [-1.16, 2.28, 46.4], [-0.35, 0.72, 46.06], [-0.32, 0.69, 44.39], [-7.79, 3.16, 43.75], [-7.81, 3.2, 42.08], [-6.97, 1.42, 41.75], [-1.12, 2.2, 41.56], [-7.74, 3.05, 39.62], [-1.88, 3.83, 39.43], [-1.06, 2.05, 39.1], [-1.08, 2.08, 37.43], [-0.25, 4.56, 36.81], [-0.24, 4.53, 35.15], [-7.74, 2.95, 34.78], [-1.96, 3.83, 34.58], [-6.93, 1.3, 32.54], [-1.13, 2.19, 32.43], [-0.37, 0.6, 32.04], [-0.42, 0.6, 30.38], [-6.93, 1.33, 50.73], [-6.91, 1.29, 49.07], [-6.07, 8.03, 48.73], [-0.31, 0.61, 48.54], [-5.27, 6.38, 46.57], [-7.8, 7.25, 46.4], [-6.98, 5.7, 46.06], [-6.96, 5.66, 44.39], [-6.13, 8.13, 43.75], [-6.15, 8.18, 42.08], [-5.31, 6.39, 41.75], [-7.75, 7.18, 41.56], [-6.08, 8.02, 39.62], [-0.22, 0.52, 39.43], [-7.69, 7.02, 39.1], [-7.71, 7.05, 37.43], [-6.88, 1.25, 36.81], [-6.87, 1.21, 35.15], [-6.08, 7.92, 34.77], [-0.29, 0.49, 34.61], [-5.26, 6.29, 32.48], [-7.75, 7.14, 32.26], [-6.99, 5.53, 32.03], [-7.0, 5.33, 30.35]], "relaxed_positions_A": [[-4.14, 4.14, 6.87], [-6.47, 4.14, 7.07], [-1.82, 4.14, 7.07], [-6.22, 2.07, 8.56], [-2.07, 2.07, 8.56], [-8.29, 2.06, 10.04], [-0.0, 6.23, 10.04], [0.0, 0.0, 11.49], [0.0, 4.15, 11.49], [-6.22, 4.15, 12.96], [-2.07, 4.15, 12.96], [-2.07, 6.22, 14.42], [-2.07, 2.07, 14.42], [0.0, 2.07, 15.89], [0.0, 6.22, 15.89], [-4.15, 4.15, 17.36], [0.0, 4.15, 17.36], [-6.22, 4.15, 18.82], [-2.07, 4.15, 18.82], [-6.22, 2.07, 20.29], [-2.07, 2.07, 20.29], [0.0, 2.07, 21.75], [0.0, 6.22, 21.75], [-4.15, 4.15, 23.22], [0.0, 4.15, 23.22], [-6.23, 4.19, 24.65], [-2.06, 4.1, 24.64], [-2.18, 6.17, 26.09], [-1.91, 2.05, 26.17], [-8.16, 2.01, 27.65], [-0.16, 6.57, 27.56], [-0.07, 4.3, 28.31], [-8.29, 8.28, 6.87], [-2.32, 8.29, 7.07], [-5.96, 8.29, 7.07], [-2.07, 6.21, 8.56], [-6.22, 6.22, 8.56], [-4.14, 6.21, 10.04], [-4.15, 2.08, 10.04], [-4.15, 4.15, 11.49], [-4.15, 0.0, 11.49], [-2.07, 0.0, 12.96], [-6.22, 0.0, 12.96], [-6.22, 2.07, 14.42], [-6.22, 6.22, 14.42], [-4.15, 6.22, 15.89], [-4.15, 2.07, 15.89], [0.0, 0.0, 17.36], [-4.15, 0.0, 17.36], [-2.07, 0.0, 18.82], [-6.22, 0.0, 18.82], [-2.07, 6.22, 20.29], [-6.22, 6.22, 20.29], [-4.15, 6.22, 21.75], [-4.15, 2.07, 21.75], [0.0, 0.0, 23.22], [-4.15, 0.0, 23.22], [-2.08, 8.29, 24.65], [-6.21, 0.08, 24.67], [-6.1, 2.17, 26.19], [-6.38, 6.28, 26.13], [-4.28, 5.9, 27.51], [-3.99, 2.25, 27.61], [-4.09, 8.21, 28.02], [-5.28, 6.25, 50.54], [-5.26, 6.22, 48.88], [-4.42, 4.66, 48.54], [-6.95, 5.53, 48.35], [-3.62, 3.01, 46.37], [-6.15, 3.89, 46.21], [-5.33, 2.34, 45.87], [-5.31, 2.3, 44.2], [-4.48, 4.77, 43.56], [-4.5, 4.81, 41.89], [-3.66, 3.03, 41.56], [-6.1, 3.81, 41.37], [-4.43, 4.66, 39.43], [-6.86, 5.44, 39.24], [-6.04, 3.66, 38.91], [-6.06, 3.69, 37.24], [-5.23, 6.17, 36.62], [-5.21, 6.12, 34.95], [-4.42, 4.56, 34.59], [-6.94, 5.46, 34.42], [-3.61, 2.95, 32.36], [-6.12, 3.79, 32.33], [-5.35, 2.18, 31.98], [-5.46, 2.07, 30.32], [-3.63, 2.94, 50.54], [-3.6, 2.9, 48.88], [-2.76, 1.35, 48.54], [-5.29, 2.22, 48.35], [-1.97, 7.99, 46.37], [-4.49, 0.57, 46.21], [-3.68, 7.31, 45.87], [-3.65, 7.27, 44.2], [-2.82, 1.46, 43.56], [-2.84, 1.5, 41.89], [-2.01, 8.01, 41.56], [-4.44, 0.5, 41.37], [-2.77, 1.34, 39.43], [-5.2, 2.13, 39.24], [-4.38, 0.34, 38.91], [-4.4, 0.37, 37.24], [-3.58, 2.86, 36.62], [-3.55, 2.81, 34.95], [-2.76, 1.25, 34.61], [-5.27, 2.14, 34.44], [-1.95, 7.91, 32.55], [-4.46, 0.49, 32.37], [-3.66, 7.21, 31.98], [-3.57, 7.36, 30.3], [-1.97, 7.91, 50.54], [-1.94, 7.88, 48.88], [-1.1, 6.32, 48.54], [-3.63, 7.19, 48.35], [-0.31, 4.67, 46.37], [-2.83, 5.55, 46.21], [-2.02, 3.99, 45.87], [-1.99, 3.95, 44.2], [-1.16, 6.43, 43.56], [-1.18, 6.47, 41.89], [-0.35, 4.69, 41.56], [-2.79, 5.47, 41.37], [-1.11, 6.32, 39.43], [-3.55, 7.1, 39.24], [-2.73, 5.31, 38.91], [-2.74, 5.35, 37.24], [-1.92, 7.83, 36.62], [-1.89, 7.78, 34.95], [-1.1, 6.22, 34.62], [-3.62, 7.09, 34.42], [-0.31, 4.59, 32.54], [-2.79, 5.48, 32.18], [-1.99, 3.86, 31.92], [-1.77, 3.88, 30.24], [-0.31, 4.6, 50.54], [-0.28, 4.56, 48.88], [-7.74, 3.0, 48.54], [-1.98, 3.87, 48.35], [-6.94, 1.36, 46.37], [-1.17, 2.23, 46.21], [-0.36, 0.68, 45.87], [-0.33, 0.64, 44.2], [-7.8, 3.11, 43.56], [-7.81, 3.15, 41.89], [-6.98, 1.37, 41.56], [-1.13, 2.16, 41.37], [-7.75, 3.0, 39.43], [-1.89, 3.79, 39.24], [-1.07, 2.0, 38.91], [-1.08, 2.03, 37.24], [-0.26, 4.52, 36.62], [-0.24, 4.46, 34.95], [-7.74, 2.9, 34.63], [-1.98, 3.8, 34.42], [-6.95, 1.25, 32.53], [-1.15, 2.16, 32.29], [-0.36, 0.54, 31.98], [-0.4, 0.49, 30.32], [-6.94, 1.28, 50.54], [-6.92, 1.24, 48.88], [-6.08, 7.98, 48.54], [-0.32, 0.56, 48.35], [-5.28, 6.33, 46.37], [-7.8, 7.21, 46.21], [-6.99, 5.65, 45.87], [-6.96, 5.61, 44.2], [-6.14, 8.09, 43.56], [-6.16, 8.13, 41.89], [-5.32, 6.35, 41.56], [-7.76, 7.13, 41.37], [-6.09, 7.97, 39.43], [-0.23, 0.47, 39.24], [-7.7, 6.97, 38.91], [-7.72, 7.0, 37.24], [-6.89, 1.2, 36.62], [-6.86, 1.14, 34.95], [-6.06, 7.87, 34.61], [-0.3, 0.47, 34.46], [-5.27, 6.25, 32.39], [-7.77, 7.09, 32.21], [-6.99, 5.48, 31.96], [-7.06, 5.29, 30.29]], "largest_force_eV_per_A": 0.073}, "notes_on_the_results": {"warnings": ["Alone, the slab of MoO₃ has states deep in its gap, as a face that isn't fully reconstructed does. Its bare levels, the dipole and the work may therefore be far from a real surface's.", "The joined cell has next to no gap in r²SCAN, so the offsets depend on how the states there are filled."]}, "run_times": ["structure search with the learned potential PET-MAD and D3 (184 atoms): 804 s on 16 vCPUs (AMD EPYC).", "r²SCAN+rVV10 potentials and edges of a bulk crystal in our DFT code, 2 runs (2 to 16 atoms): 6 to 13 s each on 16 vCPUs (AMD EPYC, Intel Xeon).", "HSE06 band edges of a bulk crystal in our DFT code, 2 runs (2 to 16 atoms): 7 to 13 s each on 16 vCPUs (Intel Xeon).", "r²SCAN+rVV10 relaxation of a slab in our DFT code, 6 runs (64 to 184 atoms): 38 to 1,318 s each on 16 vCPUs (AMD EPYC, Intel Xeon).", "r²SCAN+rVV10 single point of a slab in our DFT code, 2 runs (184 atoms): 204 to 239 s each on 60 vCPUs (AMD EPYC).", "r²SCAN+rVV10 single point of a slab in our DFT code, 3 runs (64 to 120 atoms): 62 to 92 s each on 16 vCPUs (AMD EPYC)."]}